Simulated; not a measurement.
{"material": "P6₃/mmc MoS₂(0001) on P4/nmm SrTiN₂(001)", "family": "junctions of semiconductors and insulators", "design": {"substrate": "SrTiN2", "film": "MoS2", "fit": 1}, "method": "One abrupt interface between two stoichiometric slabs in vacuum, at 0 K, with the film strained to the substrate. Indices are on the axes of each space group's standard setting. Each crystal was relaxed beforehand in r²SCAN+rVV10 in VASP. The learned potential PET-MAD ranked its faces and endings, and with D3 chose the arrangement, and but for magnetic metals and some other magnets set the film's thinning and inner displacements and each slab's far face, which DFT holds as they are. r²SCAN+rVV10 in our DFT code (PAW, 480 eV, dipole correction) relaxed up to 6 Å on each side of the interface, and the same atoms of each slab alone, for up to three pairs of endings. The values are those of the pair with the highest work of separation less the cost of its two cuts, which is the potential's less what the bare slabs gain in DFT. Band edges are those of the unstrained bulk crystals in HSE06, plus any spin–orbit shift from r²SCAN in VASP, lined up by the atoms' potentials in each slab's middle, and followed to the interface along any field there.", "check_against_measurements": {"summary": "The valence offsets were compared with published measurements on 103 pairs, whatever face was measured, and the conduction offsets on 40, many of them derived from measured gaps. They were 0.91 and 0.93 eV off (root mean square). Half of the valence offsets were within 0.38 eV, but 19 missed by over 1 eV, and the worst by 3.9 eV. Sorted afterwards, those with a face that is said to be made neutral by a partly filled plane, or with a warning of a field, did no better than predicting no change, and those with a gap of over 6 eV were about 1.2 eV off. The work and the dipole are unchecked. About a fifth of the library was added after this comparison: most of its magnets, ordered alloys and semimetals, every crystal of over 24 atoms, and those with Pr, Nd or a noble gas.", "properties": {"valence offset": {"bar": "missed, with a mean error in a change of 0.92 eV, against a bar of 0.35 and 1.76 for predicting no change", "least_change_taken_as_resolved": "0.95 eV"}, "conduction offset": {"bar": "missed, with a mean error in a change of 0.70 eV, against a bar of 0.35 and 1.42 for predicting no change", "least_change_taken_as_resolved": "0.95 eV"}}}, "warnings": ["Nothing tests how far the two crystals would react in time, or whether this interface could be grown. Other faces, endings or oxygen contents can give very different values."], "caution": "Some of these results are doubtful; see the notes after them.", "substrate": {"formula": "SrTiN2", "space_group": "P4/nmm", "lattice_lengths_A": [3.877, 3.877, 7.692], "face": "(001)", "cells_in_the_ending": 1, "outer_planes_before_relaxing": "SrN, Ti at 1.9 Å, N₂ at 2.6 Å", "on_the_relaxed_bare_face": "each element's outermost atom lies at a depth of 0.0 Å for Sr, 0.1 Å for N and 1.9 Å for Ti", "hse06_gap_eV": 1.92, "r2scan_rvv10_gap_without_spin_orbit_coupling_eV": 1.15, "spin_orbit_coupling_included": true, "bare_ionisation_energy_eV": 3.2, "bare_electron_affinity_eV": 1.29}, "film": {"formula": "MoS2", "space_group": "P6_3/mmc", "lattice_lengths_A": [3.175, 3.175, 12.402], "face": "(0001)", "cells_in_the_ending": 1, "outer_planes_before_relaxing": "S, Mo at 1.6 Å", "on_the_relaxed_bare_face": "each element's outermost atom lies at a depth of 0.0 Å for S and 1.5 Å for Mo", "note": "The lattice lengths are the unstrained crystal's, and the bare levels the strained film's.", "hse06_gap_eV": 1.45, "r2scan_rvv10_gap_without_spin_orbit_coupling_eV": 1.01, "spin_orbit_coupling_included": true, "bare_ionisation_energy_eV": 5.81, "bare_electron_affinity_eV": 4.36}, "fit": "5 cells of MoS₂(0001) on 3 of SrTiN₂(001), with [1-100] along [110], in 45.1 Å² and 132 atoms; the film is strained by +3.6% and −0.3% in the plane and −0.3% along its normal", "values": {"valence_offset_eV": -0.76, "conduction_offset_eV": -1.23, "work_of_separation_J_per_m2": 0.59, "shortest_distance_across_A": 3.22, "interface_dipole_eV": 1.85, "alignment": "staggered (type II), with the lower conduction edge in MoS₂ and the higher valence edge in SrTiN₂"}, "standard_errors": {}, "definitions": {"valence_offset_eV": "The film's valence edge less the substrate's.", "conduction_offset_eV": "The film's conduction edge less the substrate's.", "work_of_separation_J_per_m2": "The energy to part the interface into two relaxed slabs, with the film still strained.", "shortest_distance_across_A": "The shortest distance between an atom of the substrate and one of the film.", "interface_dipole_eV": "How far joining raises the film's levels against the substrate's, from where a common vacuum level puts them."}, "search": ["the learned potential PET-MAD, with D3's dispersion, relaxed 32 placings, and has a work of separation of 0.96 J/m² for this one", "SrTiN₂ ends, before relaxing and in one cell of its face, in SrN, Ti at 1.9 Å, N₂ at 2.6 Å", "MoS₂ ends, before relaxing and in one cell of its face, in S, Mo at 1.6 Å"], "other_endings": [], "bonding": "shortest distance across 3.22 Å (S–Sr, the film's atom first); contacts within 1.17 times their covalent radii and 0.7 Å of both atoms' shortest: S–Sr 11.1 per nm² at 3.22–3.41 Å", "structure": {"cell_A": [[3.877, 3.877, 0.0], [-7.754, 3.877, 0.0], [0.0, 0.0, 60.48]], "symbols": "Sr N Ti N N Ti N Sr Sr N Ti N N Ti N Sr Sr N Ti N N Ti N Sr Sr N Ti N N Ti N Sr Sr N Ti N N Ti N Sr Sr N Ti N N Ti N Sr Sr N Ti N N Ti N Sr Sr N Ti N N Ti N Sr Sr N Ti N N Ti N Sr S Mo S S Mo S S Mo S S Mo S S Mo S S Mo S S Mo S S Mo S S Mo S S Mo S S Mo S S Mo S S Mo S S Mo S S Mo S S Mo S S Mo S S Mo S S Mo S S Mo S", "substrate_atoms": 72, "positions_from_the_learned_potential_A": [[-3.87, 5.82, 7.64], [-1.93, 3.88, 7.8], [-1.94, 3.88, 9.62], [-3.88, 3.88, 10.28], [-1.94, 5.82, 10.28], [-3.88, 5.82, 10.93], [-3.88, 5.82, 12.76], [-1.94, 3.88, 12.87], [-3.88, 5.82, 15.36], [-1.94, 3.88, 15.47], [-1.94, 3.88, 17.29], [-3.88, 3.88, 17.96], [-1.94, 5.82, 17.96], [-3.88, 5.82, 18.63], [-3.88, 5.82, 20.45], [-1.94, 3.88, 20.56], [-3.88, 5.82, 23.05], [-1.94, 3.88, 23.16], [-1.94, 3.88, 25.0], [-3.88, 3.88, 25.61], [-1.94, 5.82, 25.61], [-3.88, 5.82, 26.3], [-3.87, 5.82, 28.08], [-1.92, 3.89, 28.48], [0.01, 1.94, 7.64], [-5.81, 3.88, 7.8], [-5.81, 3.88, 9.62], [-0.0, 0.0, 10.28], [1.93, 1.94, 10.28], [-0.0, 1.94, 10.93], [-0.0, 1.94, 12.76], [-5.82, 3.88, 12.87], [-0.0, 1.94, 15.36], [-5.82, 3.88, 15.47], [-5.82, 3.88, 17.29], [0.0, 0.0, 17.96], [1.94, 1.94, 17.96], [-0.0, 1.94, 18.63], [-0.0, 1.94, 20.45], [-5.82, 3.88, 20.56], [-0.0, 1.94, 23.05], [-5.82, 3.88, 23.16], [-5.82, 3.88, 25.0], [-0.0, 0.01, 25.61], [1.94, 1.94, 25.61], [0.0, 1.94, 26.3], [0.0, 1.95, 28.08], [-5.81, 3.88, 28.48], [-3.87, 1.94, 7.64], [1.94, 3.88, 7.8], [1.94, 3.88, 9.62], [-0.0, 3.88, 10.28], [-1.94, 1.94, 10.28], [-3.88, 1.94, 10.93], [-0.0, 5.82, 12.76], [1.94, 3.88, 12.87], [-0.0, 5.82, 15.36], [1.94, 3.88, 15.47], [1.94, 3.88, 17.29], [-0.0, 3.88, 17.96], [-1.94, 1.94, 17.96], [-0.0, 5.82, 18.63], [-0.0, 5.82, 20.45], [1.94, 3.88, 20.56], [-0.0, 5.82, 23.05], [1.94, 3.88, 23.16], [1.94, 3.88, 25.0], [-0.0, 3.88, 25.6], [-1.94, 1.94, 25.61], [-3.88, 1.94, 26.3], [-0.01, 5.81, 28.08], [1.93, 3.88, 28.49], [-1.66, 4.28, 52.84], [0.14, 3.76, 51.29], [-1.66, 4.28, 49.75], [0.15, 3.76, 46.7], [-1.65, 4.29, 45.16], [0.15, 3.76, 43.62], [-1.65, 4.28, 40.52], [0.15, 3.76, 38.98], [-1.65, 4.28, 37.44], [0.16, 3.77, 34.45], [-1.64, 4.3, 32.91], [0.17, 3.76, 31.36], [-3.99, 6.61, 52.84], [-2.18, 6.08, 51.29], [-3.99, 6.61, 49.75], [-2.17, 6.09, 46.7], [-3.98, 6.61, 45.16], [-2.17, 6.09, 43.62], [-3.98, 6.61, 40.52], [-2.17, 6.08, 38.98], [-3.98, 6.61, 37.44], [-2.17, 6.09, 34.45], [-3.97, 6.61, 32.9], [-2.17, 6.09, 31.36], [-4.76, 3.51, 52.84], [-2.96, 2.98, 51.29], [-4.76, 3.51, 49.75], [-2.95, 2.98, 46.7], [-4.75, 3.51, 45.16], [-2.95, 2.98, 43.62], [-4.75, 3.5, 40.52], [-2.95, 2.98, 38.98], [-4.75, 3.51, 37.44], [-2.94, 2.99, 34.45], [-4.75, 3.52, 32.91], [-2.94, 2.99, 31.37], [1.44, 5.06, 52.84], [-0.63, 0.65, 51.29], [1.44, 5.06, 49.75], [-0.62, 0.66, 46.7], [1.45, 5.06, 45.16], [-0.62, 0.66, 43.62], [1.45, 5.06, 40.52], [-0.62, 0.65, 38.98], [1.45, 5.06, 37.44], [-0.62, 0.66, 34.45], [1.46, 5.06, 32.9], [-0.61, 0.66, 31.37], [0.67, 1.95, 52.84], [-5.29, 5.31, 51.29], [0.67, 1.96, 49.75], [-5.27, 5.31, 46.7], [0.68, 1.96, 45.16], [-5.28, 5.31, 43.62], [0.68, 1.95, 40.52], [-5.27, 5.31, 38.98], [0.68, 1.95, 37.44], [-5.27, 5.32, 34.45], [0.68, 1.96, 32.9], [-5.28, 5.32, 31.37]], "relaxed_positions_A": [[-3.87, 5.82, 7.64], [-1.93, 3.88, 7.8], [-1.94, 3.88, 9.62], [-3.88, 3.88, 10.28], [-1.94, 5.82, 10.28], [-3.88, 5.82, 10.93], [-3.88, 5.82, 12.76], [-1.94, 3.88, 12.87], [-3.88, 5.82, 15.36], [-1.94, 3.88, 15.47], [-1.94, 3.88, 17.29], [-3.88, 3.88, 17.96], [-1.94, 5.82, 17.96], [-3.88, 5.82, 18.63], [-3.88, 5.82, 20.45], [-1.94, 3.88, 20.56], [-3.88, 5.82, 23.05], [-1.94, 3.88, 23.16], [-1.94, 3.88, 24.99], [-3.88, 3.88, 25.63], [-1.94, 5.82, 25.63], [-3.87, 5.82, 26.31], [-3.87, 5.82, 28.11], [-1.92, 3.89, 28.4], [0.01, 1.94, 7.64], [-5.81, 3.88, 7.8], [-5.81, 3.88, 9.62], [-0.0, 0.0, 10.28], [1.93, 1.94, 10.28], [-0.0, 1.94, 10.93], [0.0, 1.94, 12.76], [-5.82, 3.88, 12.87], [0.0, 1.94, 15.36], [-5.82, 3.88, 15.47], [-5.82, 3.88, 17.29], [0.0, 0.0, 17.96], [1.94, 1.94, 17.96], [0.0, 1.94, 18.63], [0.0, 1.94, 20.45], [-5.82, 3.88, 20.56], [0.0, 1.94, 23.05], [-5.82, 3.88, 23.16], [-5.81, 3.88, 24.99], [0.0, 0.0, 25.63], [1.94, 1.94, 25.63], [0.0, 1.94, 26.31], [0.0, 1.95, 28.11], [-5.81, 3.88, 28.39], [-3.87, 1.94, 7.64], [1.94, 3.88, 7.8], [1.94, 3.88, 9.62], [-0.0, 3.88, 10.28], [-1.94, 1.94, 10.28], [-3.88, 1.94, 10.93], [0.0, 5.82, 12.76], [1.94, 3.88, 12.87], [0.0, 5.82, 15.36], [1.94, 3.88, 15.47], [1.94, 3.88, 17.29], [0.0, 3.88, 17.96], [-1.94, 1.94, 17.96], [0.0, 5.82, 18.63], [0.0, 5.82, 20.45], [1.94, 3.88, 20.56], [0.0, 5.82, 23.05], [1.94, 3.88, 23.16], [1.94, 3.88, 24.99], [0.0, 3.88, 25.62], [-1.94, 1.94, 25.63], [-3.87, 1.94, 26.31], [-0.0, 5.81, 28.11], [1.94, 3.88, 28.39], [-1.64, 4.31, 52.87], [0.16, 3.78, 51.33], [-1.64, 4.31, 49.78], [0.18, 3.79, 46.74], [-1.63, 4.31, 45.2], [0.17, 3.79, 43.65], [-1.63, 4.31, 40.56], [0.18, 3.78, 39.01], [-1.63, 4.31, 37.47], [0.15, 3.76, 34.38], [-1.64, 4.29, 32.84], [0.16, 3.75, 31.3], [-3.96, 6.63, 52.87], [-2.16, 6.11, 51.33], [-3.96, 6.63, 49.78], [-2.15, 6.11, 46.74], [-3.95, 6.64, 45.2], [-2.15, 6.11, 43.65], [-3.95, 6.63, 40.56], [-2.15, 6.11, 39.01], [-3.95, 6.63, 37.47], [-2.17, 6.09, 34.38], [-3.97, 6.61, 32.84], [-2.18, 6.09, 31.3], [-4.74, 3.53, 52.87], [-2.94, 3.01, 51.33], [-4.74, 3.53, 49.78], [-2.93, 3.01, 46.74], [-4.73, 3.54, 45.2], [-2.93, 3.01, 43.65], [-4.73, 3.53, 40.56], [-2.93, 3.01, 39.01], [-4.73, 3.53, 37.47], [-2.95, 2.99, 34.37], [-4.75, 3.51, 32.84], [-2.95, 2.99, 31.31], [1.46, 5.08, 52.87], [-0.61, 0.68, 51.33], [1.46, 5.08, 49.78], [-0.6, 0.68, 46.74], [1.48, 5.09, 45.2], [-0.6, 0.68, 43.65], [1.47, 5.08, 40.56], [-0.6, 0.68, 39.01], [1.48, 5.08, 37.47], [-0.62, 0.65, 34.38], [1.46, 5.06, 32.84], [-0.62, 0.65, 31.31], [0.69, 1.98, 52.87], [-5.26, 5.33, 51.33], [0.69, 1.98, 49.78], [-5.25, 5.34, 46.74], [0.7, 1.98, 45.2], [-5.25, 5.34, 43.65], [0.7, 1.98, 40.56], [-5.25, 5.33, 39.01], [0.7, 1.98, 37.47], [-5.28, 5.31, 34.38], [0.68, 1.95, 32.84], [-5.28, 5.32, 31.3]], "largest_force_eV_per_A": 0.022}, "notes_on_the_results": {"warnings": ["The joined cell has next to no gap in r²SCAN, so the offsets depend on how the states there are filled."]}, "run_times": ["structure search with the learned potential PET-MAD and D3 (132 atoms): 190 s on 16 vCPUs (AMD EPYC).", "r²SCAN+rVV10 potentials and edges of a bulk crystal in our DFT code, 2 runs (6 to 8 atoms): 5 to 14 s each on 16 vCPUs (AMD EPYC, Intel Xeon).", "HSE06 band edges of a bulk crystal in our DFT code, 2 runs (6 to 8 atoms): 4 to 6 s each on 16 vCPUs (AMD EPYC).", "r²SCAN+rVV10 relaxation of a slab in our DFT code, 3 runs (60 to 132 atoms): 80 to 706 s each on 16 vCPUs (Intel Xeon).", "r²SCAN+rVV10 single point of a slab in our DFT code, 3 runs (60 to 132 atoms): 40 to 546 s each on 16 vCPUs (Intel Xeon)."]}